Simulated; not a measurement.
{"formula": "Y4Rh3Ag", "space_group": "P4/mmm", "property": "orbital make-up of the electronic states", "method": {"name": "r²SCAN, with Löwdin's projections of the states", "program": "our DFT code", "known_error": "In our tests on 61 crystals, our DFT code and VASP agreed within 0.05 eV on a centre and 1 point on a share nine times in ten, but another choice of orbitals often changes a share by 10 to 60% of itself, and typically moves a centre by 0.1 eV, or by 0.3 for an early metal's d and 0.7 for a metal's p."}, "notes": ["Our DFT code projects the states on free atoms' orbitals, made orthogonal by Löwdin's method, and our own script averages over energy, so counts and shares are approximate.", "A shell's centre is the mean energy of the middle 80% of its filled states, over all its element's atoms, and its marks are the means around their 10% and 90% points. Its count includes its share of the bonds, so a formally empty shell has one too.", "Energies are from the Fermi level, and states are counted down to −12 eV, or −17 for Y 4d. A shell may have gaps between its marks, so its centre is a mean and needn't be a level. Weight in a distant band can pull a mark far out, and the centre too.", "Densities of states are of both spins, and are converged to about 5%, except beside narrow peaks and in dips. Those at the Fermi level are averaged over about 0.1 eV, so beside a steep edge they take in its tail.", "The rest of the states lies in shells that aren't named, such as most elements' outer s, or in no orbital, as between the atoms. Most metals' empty p shells aren't projected on, so their neighbours' counts and shares take in part of that weight.", "The d shell of Y is wide enough to take in part of the neighbours' states, so its weight in the filled states and at the Fermi level can be too high."], "values": {"filled_shells": {"Y 4d": {"electrons_per_atom": 2.0, "centre_eV": -2.39, "lower_mark_eV": -4.1, "upper_mark_eV": -0.5}, "Rh 4d": {"electrons_per_atom": 8.4, "centre_eV": -2.5, "lower_mark_eV": -3.5, "upper_mark_eV": -1.5}, "Ag 4d": {"electrons_per_atom": 9.7, "centre_eV": -5.24, "lower_mark_eV": -5.6, "upper_mark_eV": -4.6}}, "states_at_the_fermi_level_per_eV_per_atom": 0.53, "mean_states_per_eV_per_atom_in_ranges_from_the_fermi_level": {"−1.5 to 0 eV": 0.49, "−0.3 to 0 eV": 0.52, "0 to 0.3 eV": 0.56, "0 to 1.5 eV": 0.71}, "shares_at_the_fermi_level_percent": {"Y 4d": 46, "Rh 4d": 29, "Ag 4d": 1, "the rest": 24}, "states_at_the_fermi_level_per_eV_per_atom_of_its_element": {"Y 4d": 0.49, "Rh 4d": 0.41, "Ag 4d": 0.055}}, "structure": {"cell": {"a": 3.426, "c": 14.257}, "sites": [["Y", "2g", 0, 0, 0.1201], ["Y", "2g", 0, 0, 0.3586], ["Rh", "1c", 0.5, 0.5, 0], ["Rh", "2h", 0.5, 0.5, 0.2427], ["Ag", "1d", 0.5, 0.5, 0.5]], "relaxed_in": "r²SCAN", "starting_structure": "a guess, made by putting other elements into another crystal's structure, and relaxing or resizing it with learned potentials"}, "ground_state": {"method": "r²SCAN", "program": "our DFT code", "energy_above_hull_meV_per_atom": 0, "magnetic_order": "none"}, "notes_on_the_results": {"notes": ["Within 1.5 eV of the Fermi level the density of states, per eV and atom and averaged over about 0.1 eV, is highest (1.01) at +1.15 eV. Within 1.5 eV of the Fermi level it is lowest (0.37) at −0.50 eV."]}, "run_times": {"this_property": ["Our DFT code, r²SCAN single point with density of states (8 atoms, 300 k-points, 1,805-point k-mesh for the density of states): 13 s on 16 vCPUs (AMD EPYC)."]}}